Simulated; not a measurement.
{"formula": "Sr3Al4O9", "space_group": "P-1", "property": "elastic stiffness", "method": {"name": "r²SCAN, from the stresses under strains of about 1% with the atoms relaxed, at 0 K", "program": "dft", "known_error": "In our tests of r²SCAN on semiconductors and insulators without moments, the bulk modulus was typically 6% from the measured one (167 crystals), and the shear modulus 4%, mostly too high (57)."}, "notes": ["The constants are the independent ones, in Voigt's notation, with x along a and y in the plane of a and b.", "The first three moduli are a polycrystal's, as Hill's means of Reuss's and Voigt's bounds, and they give the sound speeds and the Debye temperature. The hydrostatic bulk modulus is a single crystal's, in the limit of zero pressure. The minimum conductivity is Cahill's estimate of what vibrations alone would carry in the same solid fully disordered, at high temperature, and isn't the crystal's.", "An elastically stable crystal can still have unstable vibrations.", "The remaining notes are on the crystal's structure and ground state.", "The gap in r²SCAN is typically 20 to 30% too narrow, by our tests."], "structure": {"cell": {"a": 6.631, "b": 7.902, "c": 9.542, "alpha": 84.87, "beta": 73.1, "gamma": 73.84}, "sites": [["Sr", "2i", 0.0526, 0.0564, 0.1901], ["Sr", "2i", 0.1812, 0.5686, 0.1693], ["Sr", "2i", 0.3081, 0.2129, 0.4568], ["Al", "2i", 0.2556, 0.7386, 0.4395], ["Al", "2i", 0.3306, 0.5546, 0.7354], ["Al", "2i", 0.3986, 0.1757, 0.8008], ["Al", "2i", 0.4335, 0.8121, 0.9189], ["O", "2i", 0.0265, 0.8097, 0.3748], ["O", "2i", 0.2056, 0.7211, 0.6301], ["O", "2i", 0.2137, 0.3771, 0.7786], ["O", "2i", 0.2586, 0.0194, 0.8881], ["O", "2i", 0.297, 0.6557, 0.901], ["O", "2i", 0.3024, 0.2384, 0.1959], ["O", "2i", 0.3904, 0.5237, 0.3621], ["O", "2i", 0.4152, 0.8036, 0.1064], ["O", "2i", 0.4347, 0.8818, 0.3816]], "relaxed_in": "r²SCAN", "starting_structure": "a guess, made by putting other elements into another crystal's structure, and relaxing or resizing it with learned potentials"}, "values": {"bulk_modulus_GPa": 91.0, "shear_modulus_GPa": 38.0, "young_modulus_GPa": 100, "poisson_ratio": 0.32, "elastically_stable": true, "elastic_constants_GPa": {"C11": 145, "C12": 54.2, "C13": 78.2, "C22": 155, "C23": 50.7, "C33": 163, "C44": 43.3, "C55": 38.8, "C66": 30.9, "C14": -2.4, "C15": -4.1, "C16": 10.1, "C24": -7.9, "C25": -11.7, "C26": 3.5, "C34": -6.1, "C35": 7.6, "C36": -5.8, "C45": 0.6, "C46": 0.0, "C56": 10.8}, "density_g_per_cm3": 3.72, "hydrostatic_bulk_modulus_GPa": 89.8, "bulk_modulus_bounds_GPa": [89.8, 92.1], "shear_modulus_bounds_GPa": [34.8, 41.2], "universal_anisotropy_index": 0.95, "bulk_over_shear_modulus": 2.39, "young_moduli_along_x_y_z_GPa": [94.2, 125, 106], "linear_compressibilities_along_x_y_z_per_TPa": [3.93, 4.41, 2.79], "longitudinal_sound_speed_km_per_s": 6.17, "transverse_sound_speed_km_per_s": 3.2, "mean_sound_speed_km_per_s": 3.58, "debye_temperature_K": 438, "minimum_lattice_thermal_conductivity_W_per_m_K": 1.2}, "ground_state": {"method": "r²SCAN", "program": "dft", "energy_above_hull_meV_per_atom": 0, "magnetic_order": "none"}, "run_times": {"this_property": ["r²SCAN relaxation in a fixed cell for the elastic constants, 13 runs (32 atoms, 60 k-points): from 23 s to 64 s (both of those: 5 steps) on 16 vCPUs, summing to 7.5 min."]}}